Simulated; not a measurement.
{"reaction": "Cu(P(CH3)3)(acac) + HI → Cu(P(CH3)3)I + Hacac", "what": "Protolysis in the gas: the I of HI takes the place of acac on Cu, and that leaves with its H.", "abbreviations": {"Hacac": "acetylacetone (enol), C5H8O2", "acac": "acetylacetonate, C5H7O2"}, "about": "One reaction of two uncharged molecules in the gas. The first is a precursor for atomic layer or chemical vapour deposition, a fragment of one or the product of its earlier exchanges, and the other a co-reactant, etchant, by-product or radical that it may meet. Such reactions run where doses overlap, and are only analogues of those on a surface. The reaction was listed by rule, so the same pair may react faster in another way, and its molecules may never have been made. Each is taken as a monomer, though some, such as BH3 and many of Al's, dimerise. Formulas show which atoms are joined, and no multiple bonds.", "method": {"program": "PySCF 2.15.1, in Gaussian basis sets with density fitting. Elements beyond Kr have scalar-relativistic core potentials, and lighter ones no relativity.", "search": "The learned potential OrbMol-v2 searched each molecule's shapes, conformers and spins. It sought the path from random guesses with the bonds half made, and by drawing the free molecules together, and followed each saddle down on both sides. Isomers of one complex are taken to interconvert freely.", "structures": "The lowest few forms of each molecule and the lowest path's saddles were relaxed in ωB97X-D3(BJ), in def2-TZVP with def2-SVP on C and H. So were that path's intermediates, and the reactants' complex and the deepest one where the potential binds them by over 34 kJ/mol, in one whole spin. That functional also gave the harmonic vibrations (by finite differences), the dipoles, the Mayer bond orders and the Hirshfeld charges, whose free atoms are spherical, spin-restricted Hartree–Fock ones.", "energies": "Single points on those structures in def2-TZVPD, with no counterpoise correction. ωB97M-V is the main method, and each molecule has the spin that is lowest in it. Open shells are unrestricted, and so is a singlet saddle, pair's complex or molecule with a partly filled d shell, where ωB97X-D3(BJ) finds that lower. Those states were tested for stability only in that functional, from which the others start. The d⁰ molecules of Cr, Ru and Os were tested too, unless a doubt says otherwise, but are taken as open shells only where all four functionals prefer that by 8 kJ/mol or more, since exact exchange favours it. Other singlet molecules are restricted and untested. r²SCAN has no exact exchange, and usually puts barriers too low. Spin–orbit coupling is left out, but for the levels of free O, OH and halogen atoms, which are from separate first-order PBE0 runs in our DFT code.", "thermal_terms": "Ideal gases at 1 bar, of rigid rotors with unscaled harmonic vibrations, each in one conformer. The entropy of modes under about 100 cm⁻¹ is damped by Grimme's formula. All the methods share these terms.", "rates": "Transition-state theory from the free reactants over each saddle, with Eckart's tunnelling. That is in series with their meeting, as hard spheres 5 Å across, and with the products' parting, by detailed balance with such a meeting (or for a single product, with its falling apart at kT/h). They're forward rates, in the limit of high pressure, with any complex in a steady state. An error of 10 kJ/mol changes one eightfold at 300 °C. The shared entropies' error can be tenfold too, and isn't in the spread."}, "known_errors": ["Against measurements on small molecules, ωB97M-V missed three of our five marks. Its reaction enthalpies are off by 7 kJ/mol on average (8%) in 27 cases with no transition metal, which passed, and by 20 (24%) in 14 with one, which missed. Its 16 rates of abstraction are off threefold on average, which passed. Its 12 other rates are off twentyfold, and their changes between like cases by 106%, which missed. The worst are its only two of transition metals: Ti(NMe2)4 with NH3 is ten million times too slow, for no known reason, and Fe(CO)4 with H2, which changes spin, 20,000 times too fast. Its 20 activation energies are off by 7 kJ/mol (42%), which missed. In that order CCSD(T), which lacks that Ti case, is off by 6%, 16%, elevenfold, eightfold and 21%. Four more cases have no calculated rate. Nearly all the rates are of silanes and germanes, and none is of Mo, W, Ru, Rh or Ir, nor of an exchange between centres, a silylation, an addition to an oxo or a transfer of O.", "In 47 random cases with a rate, most of them small, a separate search from other random starts gave one over ten times higher in 1 (2%), by 300,000 times, and over ten times lower in 2.", "DFT refines only the potential's lowest saddle for a stage, unless that fails. "], "molecules": {"Cu(P(CH3)3)(acac)": {"spin": "singlet", "reacting_bonds": ["Cu–O 1.99 Å, order 0.41; summed over that group's 2 donor atoms, 0.83"], "charges_e": ["Cu +0.29"], "dipole_D": 3.92, "symmetry_number": 1}, "HI": {"spin": "singlet", "reacting_bonds": ["H–I 1.61 Å, order 0.99"], "dipole_D": 0.51, "symmetry_number": 1}, "Cu(P(CH3)3)I": {"spin": "singlet", "reacting_bonds": ["Cu–I 2.40 Å, order 1.01"], "charges_e": ["Cu +0.17"], "dipole_D": 9.85, "symmetry_number": 3}, "Hacac": {"spin": "singlet", "reacting_bonds": ["H–O 1.01 Å, order 0.86"], "dipole_D": 3.23, "symmetry_number": 1}}, "reaction_enthalpy_at_298_K_kJ_mol": {"ωB97M-V": -75.1, "PW6B95-D3(BJ)": -78.2, "PBE0-D3(BJ)": -84.1, "r²SCAN-D4": -64.2, "range": "19.9 kJ/mol, 26% of their mean size", "signs": "agree"}, "of_which_zero_point_kJ_mol": 16.4, "reaction_entropy_at_298_K_J_mol_K": 15.2, "ωB97M-V_reaction_free_energy_at_1_bar_kJ_mol": {"100 °C": -81.3, "200 °C": -83.2, "300 °C": -85.0, "400 °C": -86.7}, "paths": [{"whole_spin": "singlet", "tries": 88, "path": "The lowest found. A lower one may exist.", "stages": [{"no_barrier": "On the potential the free reactants can fall together into the products' complex with no barrier. ωB97X-D3(BJ) single points at 22 places on that approach, from +4 to -100 kJ/mol over those molecules in their lowest spins, show none over 4 kJ/mol, though one between two of them wouldn't show, and that functional and basis tend to bind more than ωB97M-V does."}], "lowest_complexes_found": [{"what": "the products' complex", "enthalpy_over_the_free_reactants_at_298_K_kJ_mol": {"ωB97M-V": -114.3, "PW6B95-D3(BJ)": -118.2, "PBE0-D3(BJ)": -121.4, "r²SCAN-D4": -100.9, "range": "20.5 kJ/mol, 18% of their mean size", "signs": "agree"}, "entropy_at_298_K_J_mol_K": -143.8, "parting": ["Cu–O 2.90 Å, order 0.02", "H–I 4.28 Å, order 0.00"], "forming": ["Cu–I 2.41 Å, order 0.94", "H–O 1.01 Å, order 0.85"], "other_bonds_between_the_two": ["O–H 1.60 Å, order 0.17"], "charge_on_the_first_reactants_atoms_e": 0.31}]}], "rates": {"no_saddle": "The methods enter only by the reaction's free energy, so their agreement says nothing of the rate's error.", "°C": [100, 200, 300, 400], "log10_rate_constant_cm3_per_molecule_and_s": {"hard spheres": [-9.6, -9.6, -9.5, -9.5]}, "ωB97M-V_log10_chance_per_collision": [0.0, 0.0, 0.0, 0.0], "ωB97M-V_limited_at_300_°C_by": "the reactants' meeting, so this is only a ceiling, and the need to line up can make the real rate far lower"}, "run_times": ["search over shapes, conformers and spins, with the learned potential OrbMol-v2 (28 atoms): 76 s on 16 vCPUs (AMD EPYC).", "ωB97X-D3(BJ) relaxations and vibrations, and single points in four functionals, in PySCF (28 atoms): 3,054 s on 16 vCPUs (AMD EPYC).", "search over shapes, conformers and spins, with the learned potential OrbMol-v2, 3 runs (2 to 15 atoms): 7 to 67 s each on 4 vCPUs (AMD EPYC, Intel Xeon).", "ωB97X-D3(BJ) relaxations and vibrations, and single points in four functionals, in PySCF (2 atoms): 11 s on 4 vCPUs (AMD EPYC).", "ωB97X-D3(BJ) relaxations and vibrations, and single points in four functionals, in PySCF, 2 runs (15 atoms): 399 to 714 s each on 8 vCPUs (AMD EPYC).", "search for a reaction's path, with the learned potential OrbMol-v2 (30 atoms): 2,344 s on 16 vCPUs (AMD EPYC).", "ωB97X-D3(BJ) single points along a path, in PySCF (30 atoms): 768 s on 16 vCPUs (AMD EPYC).", "ωB97X-D3(BJ) relaxation of a complex, its vibrations, and single points in four functionals, in PySCF (30 atoms): 5,771 s on 16 vCPUs (AMD EPYC)."]}